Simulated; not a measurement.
{"material": "Amm2 BaTiO₃(100) on F-43m HfPdSn(100)", "family": "junctions of semiconductors and insulators", "design": {"substrate": "HfPdSn", "film": "BaTiO3 Amm2", "fit": 1}, "method": "One abrupt interface between two stoichiometric slabs in vacuum, at 0 K, with the film strained to the substrate. Indices are on the axes of each space group's standard setting. Each crystal was relaxed beforehand in r²SCAN+rVV10 in VASP. The learned potential PET-MAD ranked its faces and endings, and with D3 chose the arrangement, and but for magnetic metals and some other magnets set the film's thinning and inner displacements and each slab's far face, which DFT holds as they are. r²SCAN+rVV10 in our DFT code (PAW, 480 eV, dipole correction) relaxed up to 6 Å on each side of the interface, and the same atoms of each slab alone, for up to three pairs of endings. The values are those of the pair with the highest work of separation less the cost of its two cuts, which is the potential's less what the bare slabs gain in DFT. Band edges are those of the unstrained bulk crystals in HSE06, plus any spin–orbit shift from r²SCAN in VASP, lined up by the atoms' potentials in each slab's middle, and followed to the interface along any field there.", "check_against_measurements": {"summary": "The valence offsets were compared with published measurements on 103 pairs, whatever face was measured, and the conduction offsets on 40, many of them derived from measured gaps. They were 0.91 and 0.93 eV off (root mean square). Half of the valence offsets were within 0.38 eV, but 19 missed by over 1 eV, and the worst by 3.9 eV. Sorted afterwards, those with a face that is said to be made neutral by a partly filled plane, or with a warning of a field, did no better than predicting no change, and those with a gap of over 6 eV were about 1.2 eV off. The work and the dipole are unchecked. About a fifth of the library was added after this comparison: most of its magnets, ordered alloys and semimetals, every crystal of over 24 atoms, and those with Pr, Nd or a noble gas.", "properties": {"valence offset": {"bar": "missed, with a mean error in a change of 0.92 eV, against a bar of 0.35 and 1.76 for predicting no change", "least_change_taken_as_resolved": "0.95 eV"}, "conduction offset": {"bar": "missed, with a mean error in a change of 0.70 eV, against a bar of 0.35 and 1.42 for predicting no change", "least_change_taken_as_resolved": "0.95 eV"}}}, "known_limit": "Our DFT code often warns that a k-mesh, which is shifted off Γ, lacks the crystal's symmetry. For 107 bulk crystals with that warning, the HSE06 gaps were within 0.1 eV of VASP's. Its effect on the slabs is untested.", "warnings": ["Nothing tests how far the two crystals would react in time, or whether this interface could be grown. Other faces, endings or oxygen contents can give very different values."], "caution": "Some of these results are doubtful; see the notes after them.", "substrate": {"formula": "HfPdSn", "space_group": "F-43m", "lattice_lengths_A": [6.301, 6.301, 6.301], "face": "(100)", "cells_in_the_ending": 2, "outer_planes_before_relaxing": "Pd, Hf₂Sn₂ at 1.6 Å", "on_the_relaxed_bare_face": "each element's outermost atom lies at a depth of 0.0 Å for Pd, 1.2 Å for Sn and 1.4 Å for Hf", "hse06_gap_eV": 0.58, "r2scan_rvv10_gap_without_spin_orbit_coupling_eV": 0.48, "spin_orbit_coupling_included": true, "bare_ionisation_energy_eV": 4.46, "bare_electron_affinity_eV": 3.88}, "film": {"formula": "BaTiO3", "space_group": "Amm2", "lattice_lengths_A": [3.972, 5.668, 5.683], "face": "(100)", "cells_in_the_ending": 1, "outer_planes_before_relaxing": "TiO₂, BaO at 2.0 Å", "on_the_relaxed_bare_face": "each element's outermost atom lies at a depth of 0.0 Å for O, 0.1 Å for Ti and 1.9 Å for Ba", "note": "The lattice lengths are the unstrained crystal's, and the bare levels the strained film's.", "hse06_gap_eV": 3.52, "r2scan_rvv10_gap_without_spin_orbit_coupling_eV": 2.44, "spin_orbit_coupling_included": true, "bare_ionisation_energy_eV": 7.55, "bare_electron_affinity_eV": 4.03}, "fit": "5 cells of BaTiO₃(100) on 4 of HfPdSn(100), with [031] along [01-1], in 79.4 Å² and 209 atoms; the film is strained by −0.6% and −0.8% in the plane and +0.8% along its normal", "values": {"valence_offset_eV": -3.41, "conduction_offset_eV": -0.47, "work_of_separation_J_per_m2": 1.47, "shortest_distance_across_A": 2.01, "interface_dipole_eV": -0.32, "alignment": "staggered (type II), with the lower conduction edge in BaTiO₃ and the higher valence edge in HfPdSn"}, "standard_errors": {"valence_offset_eV": 0.2, "conduction_offset_eV": 0.2, "interface_dipole_eV": 0.2}, "definitions": {"valence_offset_eV": "The film's valence edge less the substrate's.", "conduction_offset_eV": "The film's conduction edge less the substrate's.", "work_of_separation_J_per_m2": "The energy to part the interface into two relaxed slabs, with the film still strained.", "shortest_distance_across_A": "The shortest distance between an atom of the substrate and one of the film.", "interface_dipole_eV": "How far joining raises the film's levels against the substrate's, from where a common vacuum level puts them.", "standard_errors": "Rough allowances for tied endings, a field in a slab, charge in r²SCAN's bands or a semimetal's gap on the k-mesh. They aren't statistical, and leave out the method's own error."}, "search": ["the learned potential PET-MAD, with D3's dispersion, relaxed 32 placings of 2 pairs of endings, and has a work of separation of 1.61 J/m² for this one", "HfPdSn(100) is made neutral by a partly filled outer plane, and ends, before relaxing and in 2 cells of its face, in Pd, Hf₂Sn₂ at 1.6 Å", "BaTiO₃ ends, before relaxing and in one cell of its face, in TiO₂, BaO at 2.0 Å"], "other_endings": ["in the same DFT with BaTiO₃ ending in BaO, TiO₂ at 2.0 Å, which ranks 0.84 J/m² behind: valence offset −1.15 eV, conduction offset +1.79 eV, dipole −1.67 eV and work of separation 0.63 J/m², with a bare ionisation energy of 3.93 eV for BaTiO₃ and O–Pd nearest across (its joined cell's furthest atom, of Pd, moved 0.52 Å; less sure, for states deep in a bare slab's gap)"], "bonding": "shortest distance across 2.01 Å (O–Hf, the film's atom first); contacts within 1.17 times their covalent radii and 0.7 Å of both atoms' shortest: O–Hf 5.0 per nm² at 2.01–2.10 Å, O–Pd 2.5 per nm² at 2.06–2.11 Å, Ti–Pd 5.0 per nm² at 2.67–2.76 Å, Ti–Sn 2.5 per nm² at 3.18 Å", "structure": {"cell_A": [[0.0, 8.911, 0.0], [-8.911, 0.0, 0.0], [0.0, 0.0, 56.0]], "symbols": "Pd Hf Sn Hf Sn Pd Pd Hf Sn Hf Sn Pd Pd Hf Sn Hf Sn Pd Pd Hf Sn Hf Sn Pd Pd Hf Sn Hf Sn Pd Pd Hf Sn Hf Sn Pd Pd Hf Sn Hf Sn Pd Pd Hf Sn Hf Sn Pd Pd Hf Sn Hf Sn Pd Pd Hf Sn Hf Sn Pd Pd Hf Sn Hf Sn Pd Pd Hf Sn Hf Sn Pd Pd Hf Sn Hf Sn Pd Pd Hf Sn Hf Sn Pd Ba O Ti O O Ba O Ti O O Ba O Ti O O Ba O Ti O O Ba O Ti O O Ba O Ti O O Ba O Ti O O Ba O Ti O O Ba O Ti O O Ba O Ti O O Ba O Ti O O Ba O Ti O O Ba O Ti O O Ba O Ti O O Ba O Ti O O Ba O Ti O O Ba O Ti O O Ba O Ti O O Ba O Ti O O Ba O Ti O O Ba O Ti O O Ba O Ti O O Ba O Ti O O Ba O Ti O O Ba O Ti O O", "substrate_atoms": 84, "positions_from_the_learned_potential_A": [[-2.22, 4.45, 7.45], [-4.47, 4.46, 8.82], [-6.68, 6.5, 8.6], [-8.9, 4.46, 8.82], [-6.68, 2.4, 8.59], [-8.91, 6.68, 10.34], [-8.91, 2.23, 10.34], [-6.68, 2.23, 11.89], [-0.0, 4.46, 11.9], [-2.23, 2.22, 11.89], [-8.91, 0.0, 11.9], [-2.23, 4.46, 13.46], [-6.68, 4.46, 13.46], [-4.46, 4.46, 15.04], [-2.23, 2.23, 15.04], [0.0, 4.46, 15.04], [-6.68, 2.23, 15.04], [0.0, 6.68, 16.61], [0.0, 2.23, 16.61], [-6.68, 2.23, 18.19], [-0.0, 4.46, 18.19], [-6.68, 6.68, 18.19], [-4.46, 4.46, 18.19], [-2.23, 4.46, 19.76], [-6.68, 4.46, 19.76], [-4.46, 4.46, 21.34], [-2.23, 2.23, 21.34], [0.0, 4.46, 21.34], [-2.23, 6.68, 21.34], [-0.0, 6.68, 22.91], [-0.0, 2.23, 22.91], [-2.23, 6.68, 24.47], [-0.0, 4.46, 24.52], [-2.23, 2.26, 24.46], [-8.9, 8.9, 24.51], [-2.23, 4.49, 26.1], [-6.68, 4.44, 26.03], [-8.81, 8.69, 27.91], [-6.73, 6.59, 27.54], [-0.11, 4.73, 27.9], [-6.64, 2.3, 27.55], [-0.05, 2.27, 28.81], [-6.68, 8.91, 7.45], [-0.01, 0.0, 8.82], [-2.23, 2.05, 8.6], [-4.44, 0.0, 8.82], [-2.23, 6.86, 8.59], [-4.46, 2.23, 10.34], [-4.45, 6.68, 10.34], [-2.23, 6.69, 11.89], [-4.46, 0.0, 11.9], [-6.68, 6.68, 11.89], [-4.45, 4.46, 11.9], [-6.68, 8.91, 13.46], [-2.23, 8.91, 13.46], [0.0, 0.0, 15.04], [-6.68, 6.68, 15.04], [-4.46, 0.0, 15.04], [-2.23, 6.68, 15.04], [-4.46, 2.23, 16.61], [-4.46, 6.68, 16.61], [-2.23, 6.68, 18.19], [-4.46, 8.91, 18.19], [-2.23, 2.23, 18.19], [-0.0, 8.91, 18.19], [-6.68, 8.91, 19.76], [-2.23, 8.91, 19.76], [0.0, 0.0, 21.34], [-6.68, 6.68, 21.34], [-4.46, 0.0, 21.34], [-6.68, 2.23, 21.34], [-4.46, 2.23, 22.91], [-4.46, 6.68, 22.91], [-6.68, 2.22, 24.49], [-4.47, 8.91, 24.51], [-6.69, 6.67, 24.48], [-4.45, 4.46, 24.53], [-6.7, 8.9, 26.09], [-2.24, 8.91, 25.98], [-4.21, 4.14, 28.03], [-2.25, 2.14, 27.47], [-4.6, 0.25, 27.88], [-2.22, 6.81, 27.57], [-4.49, 6.6, 28.85], [-0.94, 0.44, 48.51], [-7.13, 1.34, 48.55], [-7.21, 1.32, 46.65], [-8.91, 2.22, 46.64], [-8.03, 8.48, 46.64], [-0.95, 0.43, 44.59], [-7.13, 1.34, 44.6], [-7.27, 1.29, 42.62], [-8.87, 2.23, 42.62], [-8.01, 8.51, 42.62], [-0.96, 0.43, 40.62], [-7.12, 1.34, 40.62], [-7.27, 1.29, 38.61], [-8.87, 2.23, 38.62], [-8.01, 8.51, 38.62], [-0.96, 0.43, 36.62], [-7.12, 1.34, 36.62], [-7.18, 1.32, 34.7], [-8.9, 2.22, 34.56], [-8.03, 8.47, 34.62], [-0.88, 0.45, 32.65], [-7.02, 1.15, 32.44], [-7.13, 1.6, 30.59], [-8.87, 2.23, 30.87], [-8.3, 8.41, 29.87], [-6.29, 7.56, 48.51], [-3.57, 8.47, 48.55], [-3.64, 8.45, 46.65], [-5.35, 0.44, 46.64], [-4.46, 6.7, 46.64], [-6.29, 7.56, 44.59], [-3.56, 8.47, 44.6], [-3.7, 8.42, 42.62], [-5.31, 0.45, 42.62], [-4.44, 6.73, 42.62], [-6.3, 7.56, 40.62], [-3.56, 8.47, 40.62], [-3.7, 8.42, 38.61], [-5.31, 0.45, 38.62], [-4.44, 6.73, 38.62], [-6.3, 7.56, 36.62], [-3.56, 8.47, 36.62], [-3.64, 8.44, 34.68], [-5.35, 0.46, 34.64], [-4.46, 6.71, 34.62], [-6.28, 7.57, 32.69], [-3.63, 8.52, 32.65], [-3.45, 8.33, 30.79], [-4.97, 0.29, 29.84], [-4.46, 6.65, 30.96], [-2.72, 5.78, 48.51], [-0.0, 6.69, 48.55], [-0.08, 6.67, 46.65], [-1.78, 7.57, 46.64], [-0.9, 4.92, 46.64], [-2.73, 5.78, 44.59], [-8.91, 6.69, 44.6], [-0.14, 6.64, 42.62], [-1.74, 7.58, 42.62], [-0.88, 4.95, 42.62], [-2.74, 5.77, 40.62], [-8.91, 6.69, 40.62], [-0.14, 6.64, 38.61], [-1.74, 7.58, 38.62], [-0.88, 4.95, 38.62], [-2.74, 5.77, 36.62], [-8.91, 6.69, 36.62], [-0.07, 6.68, 34.69], [-1.78, 7.56, 34.61], [-0.88, 4.92, 34.61], [-2.69, 5.77, 32.68], [-0.02, 6.69, 32.47], [-0.05, 6.72, 30.54], [-1.82, 7.51, 30.74], [-0.58, 5.02, 29.84], [-8.07, 4.0, 48.51], [-5.35, 4.91, 48.55], [-5.43, 4.89, 46.65], [-7.13, 5.79, 46.64], [-6.24, 3.13, 46.64], [-8.08, 4.0, 44.59], [-5.35, 4.91, 44.6], [-5.48, 4.86, 42.62], [-7.09, 5.79, 42.62], [-6.22, 3.17, 42.62], [-8.08, 3.99, 40.62], [-5.34, 4.91, 40.62], [-5.48, 4.86, 38.61], [-7.09, 5.79, 38.62], [-6.22, 3.17, 38.62], [-8.08, 3.99, 36.62], [-5.34, 4.91, 36.62], [-5.43, 4.88, 34.67], [-7.13, 5.79, 34.61], [-6.27, 3.11, 34.6], [-8.12, 4.04, 32.65], [-5.31, 4.84, 32.68], [-5.56, 5.02, 30.8], [-7.12, 5.84, 30.78], [-6.21, 3.15, 30.73], [-4.5, 2.22, 48.51], [-1.79, 3.12, 48.55], [-1.86, 3.1, 46.65], [-3.56, 4.01, 46.64], [-2.68, 1.35, 46.64], [-4.51, 2.21, 44.59], [-1.78, 3.13, 44.6], [-1.92, 3.07, 42.62], [-3.52, 4.01, 42.62], [-2.66, 1.38, 42.62], [-4.52, 2.21, 40.62], [-1.78, 3.13, 40.62], [-1.92, 3.07, 38.61], [-3.52, 4.01, 38.62], [-2.66, 1.38, 38.62], [-4.52, 2.21, 36.62], [-1.78, 3.13, 36.62], [-1.86, 3.11, 34.71], [-3.55, 3.98, 34.64], [-2.64, 1.38, 34.59], [-4.49, 2.22, 32.67], [-1.89, 3.28, 32.4], [-2.01, 2.91, 30.54], [-3.64, 3.95, 30.0], [-2.67, 1.28, 30.75]], "relaxed_positions_A": [[-2.22, 4.45, 7.45], [-4.47, 4.46, 8.82], [-6.68, 6.5, 8.6], [-8.9, 4.46, 8.82], [-6.68, 2.4, 8.59], [-8.91, 6.68, 10.34], [-8.91, 2.23, 10.34], [-6.68, 2.23, 11.89], [-0.0, 4.46, 11.9], [-2.23, 2.22, 11.89], [-8.91, 0.0, 11.9], [-2.23, 4.46, 13.46], [-6.68, 4.46, 13.46], [-4.46, 4.46, 15.04], [-2.23, 2.23, 15.04], [0.0, 4.46, 15.04], [-6.68, 2.23, 15.04], [0.0, 6.68, 16.61], [0.0, 2.23, 16.61], [-6.68, 2.23, 18.19], [0.0, 4.46, 18.19], [-6.68, 6.68, 18.19], [-4.46, 4.46, 18.19], [-2.23, 4.46, 19.76], [-6.68, 4.46, 19.76], [-4.46, 4.46, 21.34], [-2.23, 2.23, 21.34], [0.0, 4.46, 21.34], [-2.23, 6.68, 21.34], [0.0, 6.68, 22.91], [0.0, 2.23, 22.91], [-2.22, 6.69, 24.47], [-0.01, 4.45, 24.52], [-2.23, 2.27, 24.46], [-8.91, 8.91, 24.52], [-2.23, 4.5, 26.1], [-6.7, 4.43, 26.04], [-8.74, 8.71, 27.95], [-6.68, 6.55, 27.57], [-0.17, 4.72, 27.92], [-6.7, 2.29, 27.55], [-0.08, 2.29, 28.87], [-6.68, 8.91, 7.45], [-0.01, 0.0, 8.82], [-2.23, 2.05, 8.6], [-4.44, 0.0, 8.82], [-2.23, 6.86, 8.59], [-4.46, 2.23, 10.34], [-4.45, 6.68, 10.34], [-2.23, 6.69, 11.89], [-4.46, 0.0, 11.9], [-6.68, 6.68, 11.89], [-4.45, 4.46, 11.9], [-6.68, 8.91, 13.46], [-2.23, 8.91, 13.46], [0.0, 0.0, 15.04], [-6.68, 6.68, 15.04], [-4.46, 0.0, 15.04], [-2.23, 6.68, 15.04], [-4.46, 2.23, 16.61], [-4.46, 6.68, 16.61], [-2.23, 6.68, 18.19], [-4.46, 8.91, 18.19], [-2.23, 2.23, 18.19], [0.0, 8.91, 18.19], [-6.68, 8.91, 19.76], [-2.23, 8.91, 19.76], [0.0, 0.0, 21.34], [-6.68, 6.68, 21.34], [-4.46, 0.0, 21.34], [-6.68, 2.23, 21.34], [-4.46, 2.23, 22.91], [-4.46, 6.68, 22.91], [-6.68, 2.19, 24.48], [-4.46, 8.9, 24.53], [-6.69, 6.67, 24.47], [-4.47, 4.46, 24.54], [-6.69, 8.87, 26.11], [-2.22, 8.92, 26.01], [-4.23, 4.19, 28.0], [-2.24, 2.16, 27.47], [-4.65, 0.24, 27.96], [-2.25, 6.83, 27.56], [-4.46, 6.63, 28.89], [-0.93, 0.44, 48.52], [-7.12, 1.34, 48.56], [-7.19, 1.32, 46.66], [-8.89, 2.23, 46.65], [-8.01, 8.48, 46.65], [-0.93, 0.43, 44.61], [-7.11, 1.35, 44.61], [-7.25, 1.29, 42.63], [-8.86, 2.23, 42.63], [-7.99, 8.51, 42.63], [-0.94, 0.43, 40.63], [-7.11, 1.35, 40.63], [-7.25, 1.29, 38.63], [-8.86, 2.23, 38.63], [-7.99, 8.51, 38.63], [-0.94, 0.43, 36.63], [-7.11, 1.35, 36.63], [-7.16, 1.33, 34.69], [-8.89, 2.22, 34.56], [-8.03, 8.46, 34.62], [-0.86, 0.44, 32.64], [-6.99, 1.16, 32.47], [-7.09, 1.56, 30.61], [-8.82, 2.19, 30.92], [-8.24, 8.46, 29.92], [-6.27, 7.57, 48.52], [-3.55, 8.47, 48.56], [-3.63, 8.45, 46.66], [-5.33, 0.44, 46.65], [-4.45, 6.7, 46.65], [-6.28, 7.56, 44.61], [-3.55, 8.47, 44.61], [-3.69, 8.42, 42.63], [-5.29, 0.45, 42.63], [-4.43, 6.73, 42.63], [-6.29, 7.56, 40.63], [-3.54, 8.48, 40.63], [-3.69, 8.42, 38.63], [-5.29, 0.45, 38.63], [-4.43, 6.73, 38.63], [-6.29, 7.56, 36.63], [-3.54, 8.48, 36.63], [-3.62, 8.44, 34.68], [-5.33, 0.45, 34.66], [-4.45, 6.7, 34.63], [-6.27, 7.57, 32.69], [-3.62, 8.53, 32.66], [-3.44, 8.35, 30.8], [-5.06, 0.32, 29.93], [-4.44, 6.66, 31.0], [-2.71, 5.78, 48.52], [0.01, 6.69, 48.56], [-0.06, 6.67, 46.66], [-1.77, 7.57, 46.65], [-0.88, 4.92, 46.65], [-2.72, 5.78, 44.61], [-8.9, 6.69, 44.61], [-0.12, 6.64, 42.63], [-1.73, 7.58, 42.63], [-0.86, 4.95, 42.63], [-2.72, 5.78, 40.63], [-8.89, 6.69, 40.63], [-0.12, 6.64, 38.63], [-1.73, 7.58, 38.63], [-0.86, 4.95, 38.63], [-2.72, 5.78, 36.63], [-8.89, 6.69, 36.63], [-0.04, 6.69, 34.7], [-1.77, 7.57, 34.62], [-0.87, 4.92, 34.62], [-2.66, 5.79, 32.69], [-0.01, 6.69, 32.44], [-0.03, 6.71, 30.52], [-1.8, 7.54, 30.73], [-0.62, 4.98, 29.9], [-8.05, 4.0, 48.52], [-5.34, 4.91, 48.56], [-5.41, 4.89, 46.66], [-7.11, 5.79, 46.65], [-6.23, 3.14, 46.65], [-8.06, 4.0, 44.61], [-5.33, 4.91, 44.61], [-5.47, 4.86, 42.63], [-7.07, 5.8, 42.63], [-6.21, 3.17, 42.63], [-8.07, 3.99, 40.63], [-5.33, 4.91, 40.63], [-5.47, 4.86, 38.63], [-7.07, 5.8, 38.63], [-6.21, 3.17, 38.63], [-8.07, 3.99, 36.63], [-5.33, 4.91, 36.63], [-5.4, 4.89, 34.67], [-7.12, 5.79, 34.62], [-6.25, 3.11, 34.62], [-8.11, 4.04, 32.64], [-5.3, 4.82, 32.68], [-5.52, 5.0, 30.81], [-7.1, 5.84, 30.77], [-6.22, 3.15, 30.72], [-4.49, 2.22, 48.52], [-1.77, 3.13, 48.56], [-1.85, 3.11, 46.66], [-3.55, 4.01, 46.65], [-2.66, 1.35, 46.65], [-4.5, 2.22, 44.61], [-1.77, 3.13, 44.61], [-1.9, 3.08, 42.63], [-3.51, 4.01, 42.63], [-2.64, 1.39, 42.63], [-4.51, 2.21, 40.63], [-1.76, 3.13, 40.63], [-1.9, 3.08, 38.63], [-3.51, 4.01, 38.63], [-2.64, 1.39, 38.63], [-4.51, 2.21, 36.63], [-1.76, 3.13, 36.63], [-1.84, 3.11, 34.71], [-3.54, 3.99, 34.65], [-2.64, 1.38, 34.61], [-4.48, 2.22, 32.68], [-1.9, 3.3, 32.39], [-2.05, 2.96, 30.54], [-3.65, 3.99, 30.01], [-2.68, 1.3, 30.72]], "largest_force_eV_per_A": 0.075}, "notes_on_the_results": {"warnings": ["The slab of HfPdSn carries a field, by which its levels are put 0.24 eV higher at the interface than in its middle. The values are less sure for that.", "Alone, the slab of HfPdSn has states deep in its gap, as a face that isn't fully reconstructed does. Its bare levels, the dipole and the work may therefore be far from a real surface's, and so may the line-up where the crystals hardly bond.", "The slab of BaTiO₃ carries a field, by which its levels are put 0.33 eV lower at the interface than in its middle. The values are less sure for that.", "In r²SCAN's narrower gaps the two crystals' bands overlap, so charge that passes between them may make the offsets too small."]}, "run_times": ["structure search with the learned potential PET-MAD and D3 (209 atoms): 490 s on 16 vCPUs (AMD EPYC).", "r²SCAN+rVV10 potentials and edges of a bulk crystal in our DFT code, 2 runs (3 to 5 atoms): 12 to 17 s each on 16 vCPUs (Intel Xeon).", "HSE06 band edges of a bulk crystal in our DFT code, 2 runs (3 to 5 atoms): 8 to 19 s each on 16 vCPUs (AMD EPYC, Intel Xeon).", "r²SCAN+rVV10 relaxation of a slab in our DFT code, 5 runs (84 to 209 atoms): 72 to 2,727 s each on 16 vCPUs (AMD EPYC, Intel Xeon).", "r²SCAN+rVV10 single point of a slab in our DFT code, 2 runs (209 atoms): 384 to 583 s each on 60 vCPUs (AMD EPYC, Intel Xeon).", "r²SCAN+rVV10 single point of a slab in our DFT code, 3 runs (84 to 125 atoms): 67 to 170 s each on 16 vCPUs (AMD EPYC)."]}